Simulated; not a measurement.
{"formula": "Na2Cm2Ti3O10", "space_group": "I4/mmm", "property": "magnetic ordering temperature, exchange couplings and magnons", "method": {"name": "r²SCAN fit to collinear orders' energies, with a classical Monte Carlo", "program": "The DFT code and UppASD 6.0.2", "known_error": "Our tests had too few crystals with such spins to give its error."}, "notes": ["The couplings are from the energies of collinear orders, with the relaxed crystal held. 13 runs were made, in cells of up to 34 atoms. The k-meshes have 36 to 49 points.", "The Curie–Weiss temperature is much rougher than an ordering temperature, and can have the wrong sign where couplings compete.", "With the same couplings, quantum spins S would have mean-field and Curie–Weiss temperatures (S + 1)/S times as large as these classical ones.", "The remaining notes are on the crystal's structure and ground state.", "Nearly all the compounds of Cm from which the hull is built are copies of like elements' compounds, so a missing competing phase is likelier than usual.", "The gap in r²SCAN is typically 20 to 30% too narrow, by our tests.", "With spin–orbit coupling a gap in r²SCAN is usually too narrow, so it needn't be nearer the real one than the gap without.", "r²SCAN can choose the wrong magnetic order, or give one to a crystal that really has none."], "caution": "Some of these results are doubtful; see the notes after them.", "structure": {"cell": {"a": 3.814, "c": 28.447}, "sites": [["Na", "4e", 0, 0, 0.2881], ["Cm", "4e", 0, 0, 0.4246], ["Ti", "2a", 0, 0, 0], ["Ti", "4e", 0, 0, 0.147], ["O", "4c", 0, 0.5, 0], ["O", "4e", 0, 0, 0.0676], ["O", "4e", 0, 0, 0.2082], ["O", "8g", 0, 0.5, 0.132]], "relaxed_in": "r²SCAN", "starting_structure": "a guess, made by putting other elements into another crystal's structure, with its cell estimated from like compounds, by learned potentials and a fit to DFT's volumes"}, "values": {"neel_temperature_K": null}, "ground_state": {"method": "r²SCAN", "program": "dft", "energy_above_hull_meV_per_atom": 37, "magnetic_order": "antiferromagnetic"}, "notes_on_the_results": {"notes": ["Because of the f moments of Cm, none of the figures below is given as a value.", "They are fitted to E = −Σ J e·e over pairs of unit vectors, so a positive J favours parallel spins. There are 6 couplings, out to 10.3 Å, which take in those of longer bonds. Of the couplings, 1 is too small to tell from none, and taken as none. The fit has no separate term for one bond within that reach, at 7.63 Å, so its coupling is either missing or taken in by others. The model lacks a coupling between spins two steps apart along a row of neighbours, at 7.6 Å, which no order in a merely doubled cell can show. The fit misses the energies by 0.00 meV per spin, where those energies span 7.9 meV per spin. The spins are Cm 7.0 μB, by the orders' net moments. Spin–orbit coupling is left out, and the functional describes the f moments of Cm badly, so what follows may be far from the truth.", "The chief couplings in meV, each with the first atom's number of such neighbours and how their spins lie: Cm–Cm −1.59 (4 at 3.81 Å, opposed), −0.25 (1 at 4.29 Å, parallel), −0.06 (4 at 5.39 Å, parallel), −0.38 (4 at 5.74 Å, opposed), −0.03 (4 at 6.89 Å, parallel).", "All of one atom's couplings add up to: Cm +7.27 meV. In such a sum each counts as positive where it favours this order. In the model, parallel spins lie 7.9 meV per spin above this order, with the structure held.", "In the model this order is stable against every small turn, so no spiral, canting or other order lies lower. But the coupling that the model lacks, two steps along a row, can turn such an order into a spiral, and usually lowers the ordering temperature. So a spiral isn't ruled out for the crystal.", "In a classical Monte Carlo (UppASD) it orders at 16 K, against 28 K in mean field. In one direction its order has next to no stiffness, since its layers or chains are hardly coupled or since couplings cancel, and a lone layer or chain of such spins never quite orders. So the Monte Carlo's figure is only an estimate: the temperature at which the order spreads across the finite sample that was simulated, or across one of its layers. Whether and where the real crystal orders would depend on its anisotropy and on quantum fluctuations, which are left out. The Curie–Weiss temperature is −33 K for these classical spins.", "Magnons, by UppASD's linear spin-wave theory without anisotropy: their band is 2.1 meV wide, and long waves travel at 0.88 km/s in the fastest direction. The long waves' speed in the slowest direction couldn't be settled.", "The remaining notes are on the crystal's structure and ground state.", "The ground state's band edges weren't searched for again with spin–orbit coupling, so its gap with that may be too wide."]}, "run_times": {"this_property": ["r²SCAN single point, 8 runs (34 atoms, 36 k-points, spin-polarised): 9 to 78 s each on 16 vCPUs, summing to 5.5 min.", "r²SCAN single point, 5 runs (spin-polarised): from 28 s (17 atoms, 49 k-points) to 2.1 min (34 atoms, 36 k-points) on 4 vCPUs (Intel Xeon), summing to 5.6 min.", "UppASD, classical Heisenberg Monte Carlo temperature scan with the model's ground state and spin waves (4 spins and 34 couplings per cell, supercells of some thousands of spins): 46 s on 16 vCPUs (Intel Xeon).", "Together these used 2.0 vCPU-hours."]}}